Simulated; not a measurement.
{"formula": "Mg4Pt15Zn", "space_group": "P4/mmm", "property": "electric field gradients and quadrupole couplings", "method": {"name": "r²SCAN", "program": "dft", "known_error": "These runs use's own PAW data, which differ from the ground state's."}, "notes": ["The gradients are for atoms at rest. Vzz is the tensor's principal value of largest size. A site's number counts its element's sites in the structure's order.", "Spin–orbit coupling is left out, which can move the gradients at and beside Pt. In our tests it moved some heavy elements' by next to nothing, and Bi's in Bi₂Se₃ by over half."], "caution": "Some of these results are doubtful; see the notes after them.", "structure": {"cell": {"a": 3.922, "c": 19.605}, "sites": [["Mg", "2g", 0, 0, 0.1984], ["Mg", "2g", 0, 0, 0.3997], ["Pt", "1c", 0.5, 0.5, 0], ["Pt", "2e", 0, 0.5, 0.5], ["Pt", "2h", 0.5, 0.5, 0.199], ["Pt", "2h", 0.5, 0.5, 0.3996], ["Pt", "4i", 0, 0.5, 0.0982], ["Pt", "4i", 0, 0.5, 0.2993], ["Zn", "1a", 0, 0, 0]], "relaxed_in": "r²SCAN", "starting_structure": "a guess, made by putting other elements into another crystal's structure, and relaxing or resizing it with learned potentials"}, "values": {"sites": {"Mg1": {"Vzz_1e21_V_per_m2": 0.0}, "Mg2": {"Vzz_1e21_V_per_m2": 0.0}, "Pt1": {"Vzz_1e21_V_per_m2": -5.24, "asymmetry": 0.0, "Vzz_axis": "along c"}, "Pt2": {"Vzz_1e21_V_per_m2": -7.52, "asymmetry": 0.09, "Vzz_axis": "at right angles to c"}, "Pt3": {"Vzz_1e21_V_per_m2": -8.74, "asymmetry": 0.0, "Vzz_axis": "along c"}, "Pt4": {"Vzz_1e21_V_per_m2": -7.59, "asymmetry": 0.0, "Vzz_axis": "along c"}, "Pt5": {"Vzz_1e21_V_per_m2": -7.08, "asymmetry": 0.07, "Vzz_axis": "at right angles to c"}, "Pt6": {"Vzz_1e21_V_per_m2": -8.02, "asymmetry": 0.12, "Vzz_axis": "at right angles to c"}, "Zn": {"Vzz_1e21_V_per_m2": null}}}, "ground_state": {"method": "r²SCAN", "program": "dft", "energy_above_hull_meV_per_atom": 0, "magnetic_order": "none"}, "notes_on_the_results": {"notes": ["In 10²¹ V/m², Vzz comes out as under 0.005 in size at Zn. That isn't given as a value, since it changes much with the k-points.", "At Pt1, a coarser mesh of k-points changes the gradient by 12%.", "At Pt2, a coarser mesh of k-points changes the gradient by 6%.", "At Pt5, a coarser mesh of k-points changes the gradient by 8%.", "At Pt6, a coarser mesh of k-points changes the gradient by 7%.", "By Löwdin's projections in the DFT code, Pt3's d orbitals hold 9.09 electrons, and dxy + dx²−y² − (dxz + dyz)/2 − dz² is +0.14, with z along the axis of Vzz; Pt4's d orbitals hold 9.09 electrons, and dxy + dx²−y² − (dxz + dyz)/2 − dz² is +0.14, with z along the axis of Vzz; Pt6's d orbitals hold 9.09 electrons, and dxy + dx²−y² − (dxz + dyz)/2 − dz² is +0.14, with z along the axis of Vzz. These counts move charge from anions to cations, so they compare only between sites with like neighbours, and to about 0.03 electron. A positive imbalance makes Vzz more positive, but uneven p orbitals, which aren't counted, often outweigh it.", "At Mg1 and Mg2, Vzz is under 0.005 in size, and is counted as zero.", "The gradient at Pt1, Pt2, Pt3, Pt4, Pt5 and Pt6 is what is left of large parts that cancel.", "We haven't compared a gradient at Pt1, Pt2, Pt3, Pt4, Pt5 and Pt6 with measurement, so the known error doesn't cover it."]}, "run_times": {"this_property": ["r²SCAN single point with electric field gradients (20 atoms, 676 k-points): 2.0 min on 4 vCPUs (Intel Xeon).", "r²SCAN single point with electric field gradients on a coarser k-mesh as a check (20 atoms, 324 k-points): 4.1 min on 4 vCPUs (Intel Xeon).", "r²SCAN single point (20 atoms, 864 k-points): 42 s on 16 vCPUs (AMD EPYC).", "Together these used 36 vCPU-minutes."]}}